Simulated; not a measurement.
{"title": "A radical breaks one of a surface atom's bonds (the etchant: F; the surface: Si(111), with one Cl on each top Si atom; the site: 1; the bond: to *Si (a back bond); the atom's end groups: Cl₃; the atom's bonds to the solid: 1; the atom that the radical attacks: the reacting one; the earlier steps: 2 × Cl₂)", "sort": "a radical breaks one of a surface atom's bonds", "series": [{"series": "A radical breaks one of a surface atom's bonds (the surface: Si(111), with one Cl on each top Si atom; the site: 1; the bond: to *Si (a back bond); the atom's end groups: Cl₃; the atom's bonds to the solid: 1; the atom that the radical attacks: the reacting one; the earlier steps: 2 × Cl₂)", "what_changes": "the etchant", "here": "F"}, {"series": "A radical breaks one of a surface atom's bonds (the etchant: F; the atom's end groups: Cl₃; the atom's bonds to the solid: 1; the atom that the radical attacks: the reacting one; the earlier steps: 2 × Cl₂; the kind of bond: one to the solid)", "what_changes": "the surface and its site", "here": "Si(111), with one Cl on each top Si atom; site 1; (*Si)SiCl₃; bond to *Si (a back bond)"}, {"series": "A radical breaks one of a surface atom's bonds (the etchant: F; the surface: Si(111), with one Cl on each top Si atom; the site: 1; the atom's end groups at first: Cl; the atom that the radical attacks: the reacting one; the kind of bond: one to the solid; the earlier steps' gas: Cl₂)", "what_changes": "the number of earlier steps on that atom", "here": "2, (*Si)SiCl₃, bond to *Si (a back bond)"}], "method": "The structures were to be converged with r²SCAN+rVV10 on a slab, in VASP 6.6.1, after any search for them with a learned potential.", "no_result": "The step wasn't searched, since the product of the earlier step (*Si)₃SiCl + Cl₂(g) → (*Si)₂SiCl₂ + *SiCl rearranged as it relaxed. ", "run_times": ["search for the lowest product with the learned potential PET-MAD and D3(BJ), 2 runs (74 atoms): 162 to 206 s each on 16 vCPUs (AMD EPYC).", "r²SCAN+rVV10 relaxation in VASP, with the learned potential PET-MAD choosing the steps (72 atoms): 556 s on 16 vCPUs (AMD EPYC).", "r²SCAN+rVV10 single point in VASP, after a rough start in RPBE, 5 runs (72 to 74 atoms): 278 to 555 s each on 32 vCPUs (AMD EPYC, Intel Xeon).", "r²SCAN+rVV10 relaxation of a molecule in VASP, with the learned potential PET-MAD choosing the steps (2 atoms): 92 s on 8 vCPUs (AMD EPYC).", "r²SCAN+rVV10 single point of a molecule in VASP, after a rough start in RPBE (2 atoms): 130 s on 8 vCPUs (AMD EPYC).", "r²SCAN+rVV10 relaxation in VASP, with the learned potential PET-MAD choosing the steps, 4 runs (74 atoms): 327 to 717 s each on 32 vCPUs (AMD EPYC, Intel Xeon)."]}